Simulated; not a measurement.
{"material": "P-31m PbSb₂O₆(11-20) on P4₂/mnm MnO₂(101)", "family": "junctions of semiconductors and insulators", "design": {"substrate": "MnO2", "film": "PbSb2O6", "fit": 1}, "method": "One abrupt interface between two stoichiometric slabs in vacuum, at 0 K, with the film strained to the substrate. Indices are on the axes of each space group's standard setting. Each crystal was relaxed beforehand in r²SCAN+rVV10 in VASP. The learned potential PET-MAD ranked its faces and endings, and with D3 chose the arrangement, and but for magnetic metals and some other magnets set the film's thinning and inner displacements and each slab's far face, which DFT holds as they are. r²SCAN+rVV10 in our DFT code (PAW, 480 eV, dipole correction) relaxed up to 6 Å on each side of the interface, and the same atoms of each slab alone, for up to three pairs of endings. The values are those of the pair with the highest work of separation less the cost of its two cuts, which is the potential's less what the bare slabs gain in DFT. Band edges are those of the unstrained bulk crystals in HSE06, plus any spin–orbit shift from r²SCAN in VASP, lined up by the atoms' potentials in each slab's middle, and followed to the interface along any field there.", "check_against_measurements": {"summary": "The valence offsets were compared with published measurements on 103 pairs, whatever face was measured, and the conduction offsets on 40, many of them derived from measured gaps. They were 0.91 and 0.93 eV off (root mean square). Half of the valence offsets were within 0.38 eV, but 19 missed by over 1 eV, and the worst by 3.9 eV. Sorted afterwards, those with a face that is said to be made neutral by a partly filled plane, or with a warning of a field, did no better than predicting no change, and those with a gap of over 6 eV were about 1.2 eV off. The work and the dipole are unchecked. About a fifth of the library was added after this comparison: most of its magnets, ordered alloys and semimetals, every crystal of over 24 atoms, and those with Pr, Nd or a noble gas.", "properties": {"valence offset": {"bar": "missed, with a mean error in a change of 0.92 eV, against a bar of 0.35 and 1.76 for predicting no change", "least_change_taken_as_resolved": "0.95 eV"}, "conduction offset": {"bar": "missed, with a mean error in a change of 0.70 eV, against a bar of 0.35 and 1.42 for predicting no change", "least_change_taken_as_resolved": "0.95 eV"}}}, "warnings": ["HSE06 can miss a magnet's gap by over 1 eV. It makes those of iron(III)'s and chromium(III)'s oxides too wide, and those of manganese(II)'s compounds too narrow.", "Nothing tests how far the two crystals would react in time, or whether this interface could be grown. Other faces, endings or oxygen contents can give very different values."], "substrate": {"formula": "MnO2", "space_group": "P4_2/mnm", "lattice_lengths_A": [4.381, 4.381, 2.862], "face": "(101)", "cells_in_the_ending": 1, "outer_planes_before_relaxing": "O₂, Mn₂ at 0.7 Å, O₂ at 1.5 Å, O₂ at 2.4 Å", "on_the_relaxed_bare_face": "each element's outermost atom lies at a depth of 0.0 Å for O and 0.8 Å for Mn", "space_group_note": "The group is that without the spins. The cell was relaxed in a magnetic order of lower symmetry.", "hse06_gap_eV": 1.77, "r2scan_rvv10_gap_without_spin_orbit_coupling_eV": 0.38, "spin_orbit_coupling_included": false, "bare_ionisation_energy_eV": 7.9, "bare_electron_affinity_eV": 6.12}, "film": {"formula": "PbSb2O6", "space_group": "P-31m", "lattice_lengths_A": [5.313, 5.313, 5.35], "face": "(11-20)", "cells_in_the_ending": 1, "outer_planes_before_relaxing": "O₂, O at 0.4 Å, PbSb₂ at 1.0 Å, O at 1.6 Å", "on_the_relaxed_bare_face": "each element's outermost atom lies at a depth of 0.0 Å for O, 0.8 Å for Pb and 1.1 Å for Sb", "note": "The lattice lengths are the unstrained crystal's, and the bare levels the strained film's.", "hse06_gap_eV": 3.21, "r2scan_rvv10_gap_without_spin_orbit_coupling_eV": 2.53, "spin_orbit_coupling_included": true, "bare_ionisation_energy_eV": 7.38, "bare_electron_affinity_eV": 4.17}, "fit": "1 cell of PbSb₂O₆(11-20) on 2 of MnO₂(101), with [0001] along [10-1], in 45.8 Å² and 171 atoms; the film is strained by −2.2% and −4.8% in the plane and +3.1% along its normal", "values": {"valence_offset_eV": 0.35, "conduction_offset_eV": 1.79, "work_of_separation_J_per_m2": 1.07, "shortest_distance_across_A": 1.89, "interface_dipole_eV": -0.16, "alignment": "staggered (type II), with the lower conduction edge in MnO₂ and the higher valence edge in PbSb₂O₆"}, "standard_errors": {}, "definitions": {"valence_offset_eV": "The film's valence edge less the substrate's.", "conduction_offset_eV": "The film's conduction edge less the substrate's.", "work_of_separation_J_per_m2": "The energy to part the interface into two relaxed slabs, with the film still strained.", "shortest_distance_across_A": "The shortest distance between an atom of the substrate and one of the film.", "interface_dipole_eV": "How far joining raises the film's levels against the substrate's, from where a common vacuum level puts them."}, "search": ["the learned potential PET-MAD, with D3's dispersion, relaxed 32 placings, and has a work of separation of 0.98 J/m² for this one", "MnO₂ ends, before relaxing and in one cell of its face, in O₂, Mn₂ at 0.7 Å, O₂ at 1.5 Å, O₂ at 2.4 Å", "PbSb₂O₆ ends, before relaxing and in one cell of its face, in O₂, O at 0.4 Å, PbSb₂ at 1.0 Å, O at 1.6 Å", "the potential has no spin, and was given Ge in place of Mn"], "other_endings": [], "bonding": "shortest distance across 1.89 Å (O–Mn, the film's atom first); contacts within 1.17 times their covalent radii and 0.7 Å of both atoms' shortest: O–Mn 4.4 per nm² at 1.89–1.97 Å, Sb–O 2.2 per nm² at 2.07 Å, Pb–O 2.2 per nm² at 2.43 Å", "magnetism": ["bulk MnO₂ is antiferromagnetic, with 2.7 µB on Mn, which came lowest from 7 collinear starts in VASP's r²SCAN before it was relaxed, by 5 meV for each magnetic atom; longer and non-collinear orders weren't tried, and the real crystal's may differ", "in our DFT code's spheres, which differ from VASP's, its magnetic atoms nearest the interface have 2.2 to 2.3 µB on Mn, against 2.2 µB on Mn at the bare face; inside the slab they have 2.4 µB on Mn", "MnO₂'s cells are counted as magnetic ones, and its slab's moments needn't cancel", "with spins started as in the bulk, the joined cell has 0.0 µB, and its parts 0.0"], "moments_of_the_structures_atoms_bohr_magnetons": [-0.03, 0.03, 2.21, -2.21, -0.1, 0.1, -0.01, 0.01, 2.4, -2.39, -0.03, 0.03, -0.06, 0.06, 2.39, -2.39, -0.05, 0.05, -0.04, 0.04, 2.4, -2.4, -0.05, 0.05, -0.05, 0.05, 2.4, -2.4, -0.05, 0.05, -0.05, 0.05, 2.39, -2.4, -0.04, 0.05, -0.05, 0.05, 2.39, -2.4, -0.05, 0.05, -0.04, 0.04, 2.36, -2.39, -0.04, 0.03, -0.05, 0.03, 2.34, -2.21, -0.04, 0.0, -0.03, 0.03, 2.21, -2.21, -0.1, 0.1, -0.01, 0.01, 2.4, -2.39, -0.03, 0.03, -0.06, 0.06, 2.39, -2.39, -0.05, 0.05, -0.05, 0.04, 2.4, -2.4, -0.05, 0.05, -0.05, 0.05, 2.4, -2.4, -0.05, 0.05, -0.05, 0.05, 2.39, -2.39, -0.05, 0.05, -0.05, 0.05, 2.4, -2.38, -0.06, 0.04, -0.05, 0.05, 2.35, -2.36, -0.03, 0.04, -0.06, 0.04, 2.32, -2.24, -0.03, 0.02, 0.0, 0.0, 0.0, -0.0, -0.0, -0.0, 0.0, 0.0, 0.0, 0.0, 0.0, 0.0, -0.0, -0.0, -0.0, 0.0, 0.0, 0.0, 0.0, 0.0, 0.0, -0.0, -0.0, -0.0, 0.0, 0.0, 0.0, 0.0, 0.0, 0.0, -0.0, -0.0, -0.0, 0.0, 0.0, 0.0, 0.0, 0.0, 0.0, 0.0, 0.0, -0.0, 0.0, 0.0, 0.0, 0.0, 0.0, 0.0, 0.0, 0.0, 0.0, 0.0, 0.0, -0.0, 0.0, 0.0, 0.0, 0.0, 0.0, 0.0, 0.01, 0.02, 0.0], "structure": {"cell_A": [[0.0, 5.233, 0.0], [-8.762, 0.0, 0.0], [0.0, 0.0, 53.76]], "symbols": "O O Mn Mn O O O O Mn Mn O O O O Mn Mn O O O O Mn Mn O O O O Mn Mn O O O O Mn Mn O O O O Mn Mn O O O O Mn Mn O O O O Mn Mn O O O O Mn Mn O O O O Mn Mn O O O O Mn Mn O O O O Mn Mn O O O O Mn Mn O O O O Mn Mn O O O O Mn Mn O O O O Mn Mn O O O O Mn Mn O O O O O Pb Sb Sb O O O O O O Pb Sb Sb O O O O O O Pb Sb Sb O O O O O O Pb Sb Sb O O O O O O Pb Sb Sb O O O O O O Pb Sb Sb O O O O O O Pb Sb Sb O O O", "substrate_atoms": 108, "positions_from_the_learned_potential_A": [[-1.44, 0.72, 6.6], [-0.75, 3.34, 6.61], [-4.7, 1.87, 7.46], [-1.88, 4.49, 7.46], [-2.99, 3.19, 8.14], [-3.58, 0.57, 8.14], [-1.3, 4.58, 9.18], [-0.89, 1.97, 9.18], [-4.34, 0.49, 9.87], [-2.23, 3.1, 9.87], [-3.06, 1.61, 10.62], [-3.51, 4.23, 10.62], [-1.34, 3.03, 11.54], [-0.85, 0.42, 11.54], [-4.38, 4.16, 12.29], [-2.19, 1.54, 12.29], [-3.05, 0.04, 13.02], [-3.52, 2.66, 13.02], [-1.33, 1.48, 13.95], [-0.86, 4.1, 13.95], [-4.38, 2.6, 14.68], [-2.19, 5.21, 14.68], [-3.05, 3.71, 15.41], [-3.52, 1.1, 15.41], [-1.33, 5.15, 16.35], [-0.86, 2.53, 16.35], [-4.38, 1.03, 17.08], [-2.19, 3.65, 17.08], [-3.05, 2.15, 17.81], [-3.52, 4.76, 17.81], [-1.33, 3.58, 18.75], [-0.86, 0.96, 18.75], [-4.38, 4.7, 19.48], [-2.19, 2.08, 19.48], [-3.05, 0.58, 20.21], [-3.52, 3.2, 20.21], [-1.33, 2.02, 21.14], [-0.86, 4.63, 21.14], [-4.38, 3.13, 21.87], [-2.19, 0.52, 21.87], [-3.03, 4.26, 22.62], [-3.53, 1.63, 22.61], [-1.34, 0.46, 23.56], [-0.86, 3.07, 23.56], [-4.38, 1.55, 24.28], [-2.16, 4.21, 24.32], [-3.05, 2.7, 24.96], [-3.52, 0.07, 25.03], [-1.33, 4.06, 26.06], [-0.79, 1.47, 26.03], [-4.33, 0.04, 26.78], [-2.3, 2.49, 26.59], [-3.04, 1.16, 27.41], [-3.47, 3.73, 27.55], [-5.82, 0.72, 6.6], [-5.14, 3.34, 6.61], [-0.32, 1.87, 7.46], [-6.26, 4.49, 7.46], [-7.37, 3.19, 8.14], [-7.96, 0.57, 8.14], [-5.68, 4.58, 9.18], [-5.27, 1.97, 9.18], [-8.72, 0.49, 9.87], [-6.61, 3.1, 9.87], [-7.44, 1.61, 10.62], [-7.89, 4.23, 10.62], [-5.72, 3.03, 11.54], [-5.23, 0.42, 11.54], [-0.0, 4.16, 12.29], [-6.57, 1.54, 12.29], [-7.43, 0.04, 13.02], [-7.9, 2.66, 13.02], [-5.71, 1.48, 13.95], [-5.24, 4.1, 13.95], [-0.0, 2.6, 14.68], [-6.57, 5.21, 14.68], [-7.43, 3.71, 15.41], [-7.9, 1.1, 15.41], [-5.71, 5.15, 16.35], [-5.24, 2.53, 16.35], [-0.0, 1.03, 17.08], [-6.57, 3.65, 17.08], [-7.43, 2.15, 17.81], [-7.9, 4.76, 17.81], [-5.71, 3.58, 18.75], [-5.24, 0.96, 18.75], [-0.0, 4.7, 19.48], [-6.57, 2.08, 19.48], [-7.43, 0.58, 20.21], [-7.9, 3.2, 20.21], [-5.71, 2.02, 21.14], [-5.24, 4.63, 21.14], [-0.0, 3.13, 21.87], [-6.57, 0.52, 21.87], [-7.41, 4.26, 22.61], [-7.93, 1.63, 22.6], [-5.71, 0.46, 23.54], [-5.22, 3.07, 23.54], [-0.02, 1.55, 24.3], [-6.53, 4.21, 24.26], [-7.42, 2.7, 24.9], [-7.89, 0.06, 25.02], [-5.67, 4.11, 25.95], [-5.21, 1.54, 25.96], [-8.55, 5.17, 26.78], [-6.69, 2.6, 26.53], [-7.24, 1.16, 27.38], [-7.76, 3.68, 27.48], [-5.43, 3.17, 47.16], [-8.46, 3.17, 47.15], [-2.56, 2.7, 46.74], [-6.94, 1.66, 46.31], [-1.07, 3.78, 46.05], [-4.06, 3.78, 46.05], [-2.56, 5.08, 45.85], [-8.73, 5.05, 44.94], [-5.15, 5.04, 44.94], [-1.0, 2.78, 44.34], [-4.13, 2.77, 44.34], [-6.94, 2.81, 44.12], [-2.56, 1.17, 43.36], [-5.44, 3.89, 43.34], [-8.45, 3.88, 43.34], [-6.94, 4.95, 42.66], [-4.22, 4.96, 42.22], [-0.91, 4.96, 42.22], [-5.3, 2.71, 41.68], [-8.58, 2.71, 41.68], [-2.56, 2.7, 41.27], [-6.95, 1.19, 40.62], [-1.07, 3.81, 40.61], [-4.06, 3.81, 40.61], [-2.57, 4.93, 39.96], [-8.59, 4.92, 39.54], [-5.3, 4.91, 39.54], [-0.92, 2.71, 38.94], [-4.2, 2.71, 38.94], [-6.94, 2.7, 38.53], [-2.57, 1.19, 37.88], [-5.45, 3.81, 37.87], [-8.44, 3.81, 37.87], [-6.95, 4.93, 37.22], [-4.21, 4.92, 36.8], [-0.92, 4.91, 36.8], [-5.3, 2.71, 36.2], [-8.58, 2.71, 36.2], [-2.56, 2.7, 35.79], [-6.95, 1.19, 35.14], [-1.07, 3.81, 35.13], [-4.06, 3.81, 35.13], [-2.57, 4.93, 34.48], [-8.46, 4.81, 34.14], [-5.38, 4.79, 34.07], [-0.94, 2.7, 33.43], [-4.23, 2.6, 33.5], [-6.94, 2.5, 32.85], [-2.66, 1.3, 32.13], [-5.43, 3.69, 32.38], [-8.39, 3.78, 32.43], [-6.89, 4.86, 31.78], [-4.2, 4.82, 31.46], [-0.79, 5.12, 31.57], [-5.22, 2.77, 30.48], [-8.6, 2.99, 30.57], [-2.44, 2.88, 29.9], [-6.98, 1.18, 29.74], [-1.11, 4.3, 29.82], [-4.02, 4.06, 29.55], [-2.66, 0.21, 29.73], [-0.39, 0.22, 28.52], [-5.22, 5.17, 28.51]], "relaxed_positions_A": [[-1.44, 0.72, 6.6], [-0.75, 3.34, 6.61], [-4.7, 1.87, 7.46], [-1.88, 4.49, 7.46], [-2.99, 3.19, 8.14], [-3.58, 0.57, 8.14], [-1.3, 4.58, 9.18], [-0.89, 1.97, 9.18], [-4.34, 0.49, 9.87], [-2.23, 3.1, 9.87], [-3.06, 1.61, 10.62], [-3.51, 4.23, 10.62], [-1.34, 3.03, 11.54], [-0.85, 0.42, 11.54], [-4.38, 4.16, 12.29], [-2.19, 1.54, 12.29], [-3.05, 0.04, 13.02], [-3.52, 2.66, 13.02], [-1.33, 1.48, 13.95], [-0.86, 4.1, 13.95], [-4.38, 2.6, 14.68], [-2.19, 5.21, 14.68], [-3.05, 3.71, 15.41], [-3.52, 1.1, 15.41], [-1.33, 5.15, 16.35], [-0.86, 2.53, 16.35], [-4.38, 1.03, 17.08], [-2.19, 3.65, 17.08], [-3.05, 2.15, 17.81], [-3.52, 4.76, 17.81], [-1.33, 3.58, 18.75], [-0.86, 0.96, 18.75], [-4.38, 4.7, 19.48], [-2.19, 2.08, 19.48], [-3.05, 0.58, 20.21], [-3.52, 3.2, 20.21], [-1.33, 2.02, 21.14], [-0.86, 4.63, 21.14], [-4.38, 3.13, 21.87], [-2.19, 0.52, 21.87], [-3.03, 4.25, 22.62], [-3.52, 1.63, 22.6], [-1.35, 0.46, 23.56], [-0.85, 3.07, 23.56], [-4.38, 1.55, 24.27], [-2.15, 4.21, 24.32], [-3.04, 2.68, 25.0], [-3.54, 0.05, 25.0], [-1.34, 4.12, 26.02], [-0.82, 1.51, 25.98], [-4.37, 0.01, 26.7], [-2.28, 2.5, 26.59], [-3.07, 1.12, 27.28], [-3.55, 3.68, 27.51], [-5.82, 0.72, 6.6], [-5.14, 3.34, 6.61], [-0.32, 1.87, 7.46], [-6.26, 4.49, 7.46], [-7.37, 3.19, 8.14], [-7.96, 0.57, 8.14], [-5.68, 4.58, 9.18], [-5.27, 1.97, 9.18], [-8.72, 0.49, 9.87], [-6.61, 3.1, 9.87], [-7.44, 1.61, 10.62], [-7.89, 4.23, 10.62], [-5.72, 3.03, 11.54], [-5.23, 0.42, 11.54], [0.0, 4.16, 12.29], [-6.57, 1.54, 12.29], [-7.43, 0.04, 13.02], [-7.9, 2.66, 13.02], [-5.71, 1.48, 13.95], [-5.24, 4.1, 13.95], [0.0, 2.6, 14.68], [-6.57, 5.21, 14.68], [-7.43, 3.71, 15.41], [-7.9, 1.1, 15.41], [-5.71, 5.15, 16.35], [-5.24, 2.53, 16.35], [0.0, 1.03, 17.08], [-6.57, 3.65, 17.08], [-7.43, 2.15, 17.81], [-7.9, 4.76, 17.81], [-5.71, 3.58, 18.75], [-5.24, 0.96, 18.75], [0.0, 4.7, 19.48], [-6.57, 2.08, 19.48], [-7.43, 0.58, 20.21], [-7.9, 3.2, 20.21], [-5.71, 2.02, 21.14], [-5.24, 4.63, 21.14], [0.0, 3.13, 21.87], [-6.57, 0.52, 21.87], [-7.41, 4.25, 22.59], [-7.93, 1.62, 22.6], [-5.71, 0.46, 23.53], [-5.21, 3.07, 23.54], [-0.03, 1.55, 24.28], [-6.54, 4.21, 24.24], [-7.41, 2.67, 24.9], [-7.92, 0.04, 24.97], [-5.7, 4.13, 25.89], [-5.2, 1.51, 25.93], [-8.6, 5.18, 26.71], [-6.66, 2.61, 26.49], [-7.31, 1.16, 27.26], [-7.81, 3.66, 27.34], [-5.43, 3.19, 47.09], [-8.47, 3.19, 47.09], [-2.56, 2.72, 46.67], [-6.94, 1.68, 46.25], [-1.07, 3.8, 45.98], [-4.06, 3.8, 45.98], [-2.57, 5.1, 45.78], [-8.73, 5.07, 44.87], [-5.16, 5.06, 44.87], [-1.0, 2.8, 44.28], [-4.14, 2.79, 44.28], [-6.95, 2.83, 44.05], [-2.57, 1.19, 43.3], [-5.44, 3.9, 43.28], [-8.45, 3.9, 43.28], [-6.95, 4.97, 42.6], [-4.22, 4.98, 42.16], [-0.91, 4.98, 42.16], [-5.3, 2.73, 41.62], [-8.58, 2.73, 41.62], [-2.56, 2.72, 41.2], [-6.95, 1.21, 40.55], [-1.07, 3.83, 40.55], [-4.06, 3.83, 40.55], [-2.57, 4.95, 39.9], [-8.59, 4.94, 39.47], [-5.31, 4.93, 39.48], [-0.92, 2.73, 38.88], [-4.2, 2.73, 38.88], [-6.95, 2.72, 38.46], [-2.57, 1.21, 37.81], [-5.45, 3.83, 37.81], [-8.44, 3.83, 37.81], [-6.95, 4.95, 37.16], [-4.21, 4.94, 36.73], [-0.92, 4.93, 36.74], [-5.3, 2.73, 36.14], [-8.58, 2.73, 36.14], [-2.56, 2.72, 35.72], [-6.95, 1.21, 35.07], [-1.07, 3.83, 35.07], [-4.06, 3.83, 35.07], [-2.57, 4.95, 34.42], [-8.46, 4.82, 34.08], [-5.38, 4.81, 34.01], [-0.92, 2.7, 33.39], [-4.23, 2.64, 33.43], [-6.93, 2.53, 32.81], [-2.65, 1.31, 32.11], [-5.43, 3.72, 32.31], [-8.39, 3.78, 32.38], [-6.9, 4.87, 31.71], [-4.19, 4.85, 31.39], [-0.83, 5.09, 31.54], [-5.22, 2.79, 30.44], [-8.62, 2.96, 30.55], [-2.47, 2.87, 29.85], [-6.98, 1.16, 29.67], [-1.12, 4.27, 29.79], [-4.03, 4.07, 29.48], [-2.65, 0.21, 29.61], [-0.29, 0.16, 28.53], [-5.25, 5.18, 28.47]], "largest_force_eV_per_A": 0.039}, "notes_on_the_results": {"warnings": ["In the slab of PbSb₂O₆, the elements' potentials have shifted from the bulk's by amounts that differ by 0.29 eV, and their mean places its edges."]}, "run_times": ["structure search with the learned potential PET-MAD and D3 (171 atoms): 432 s on 16 vCPUs (AMD EPYC).", "r²SCAN+rVV10 potentials and edges of a bulk crystal in our DFT code, 2 runs (6 to 9 atoms): 5 to 7 s each on 16 vCPUs (AMD EPYC).", "HSE06 band edges of a bulk crystal in our DFT code, 2 runs (6 to 9 atoms): 10 to 12 s each on 16 vCPUs (AMD EPYC).", "r²SCAN+rVV10 relaxation of a slab in our DFT code, 3 runs (63 to 171 atoms): 63 to 1,395 s each on 16 vCPUs (AMD EPYC).", "r²SCAN+rVV10 single point of a slab in our DFT code (171 atoms): 341 s on 60 vCPUs (AMD EPYC).", "r²SCAN+rVV10 single point of a slab in our DFT code, 2 runs (63 to 108 atoms): 40 to 193 s each on 16 vCPUs (AMD EPYC)."]}